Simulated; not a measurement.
{"material": "I4/mcm Ni₂B(101) on Pnma Ca₃AsN(100)", "family": "metals on semiconductors and insulators", "design": {"substrate": "Ca3AsN", "film": "Ni2B", "fit": 1}, "method": "One abrupt interface between two stoichiometric slabs in vacuum, at 0 K, with the film strained to the substrate. Indices are on the axes of each space group's standard setting. Each crystal was relaxed beforehand in r²SCAN+rVV10 in VASP. The learned potential PET-MAD ranked its faces and endings, and with D3 chose the arrangement, and but for magnetic metals and some other magnets set the film's thinning and inner displacements and each slab's far face, which DFT holds as they are. r²SCAN+rVV10 in our DFT code (PAW, 480 eV, dipole correction) relaxed up to 6 Å on each side of the interface, and the same atoms of each slab alone, for up to three pairs of endings. The values are those of the pair with the highest work of separation less the cost of its two cuts, which is the potential's less what the bare slabs gain in DFT. Band edges are those of the unstrained bulk crystals in HSE06, plus any spin–orbit shift from r²SCAN in VASP, lined up by the atoms' potentials in each slab's middle, and followed to the interface along any field there.", "check_against_measurements": {"summary": "The barriers were compared with published measurements on 249 pairs, whatever face was measured and with a pair's two barriers related by its measured gap, and were 0.45 eV off for electrons and 0.53 for holes (root mean square), with the largest misses on wide gaps. Their differences between two substrates under one metal beat predicting none, though for electrons only narrowly without the gaps of over 5 eV, but those between two metals on one substrate didn't: they were 0.44 eV off against 0.38, though 70% of those measured at 0.2 eV or more had the right sign. The works were compared with those of 62 pairs, mostly from liquid drops on ceramics or glass and then raised by 28% (the median by which the solid metals' calculated surface energies exceed their liquids' measured surface tensions), and were 0.76 J/m² too high on average, most of all on nitrides, SiC and diamond, and their differences were worse than predicting none (1.04 against 0.54 J/m²). The dipole is unchecked. Where two metals' barriers were calculated to differ by 0.65 eV or more, the measured difference was typically a third of that, so a ranking of metals is the calculation's, and may not hold in real contacts. The 25 electron barriers that were calculated at 0.6 eV or less, with 1.5 eV or more for holes, were 0.5 eV too low on average. About a fifth of the library was added after this comparison: most of its magnets, ordered alloys and semimetals, every crystal of over 24 atoms, and those with Pr, Nd or a noble gas. Eleven electron barriers with those metals, seven of them Cr's, were then 0.77 eV off, or 0.43 without Cr on BN, which was 2.2 eV too low. Three more were stopped unfinished.", "properties": {"electron barrier": {"bar": "missed, with an error in a change of substrate of 0.63 eV, against a bar of 0.40 and 1.31 for predicting no change", "least_change_taken_as_resolved": "0.65 eV"}, "hole barrier": {"bar": "missed, with an error in a change of substrate of 0.80 eV, against a bar of 0.40 and 1.71 for predicting no change", "least_change_taken_as_resolved": "0.8 eV"}}, "failed": {"a barrier's change between two metals on one substrate": "an error of 0.44 eV, against a bar of 0.40 and 0.38 for predicting no change", "work of separation": "an error in a change of 1.04 J/m², against a bar of 0.45 and 0.54 for predicting no change"}}, "known_limit": "Against measurements of liquid metals on crystals with a gap, this method's works of separation did worse than predicting no change. They are those of ideal, clean faces, and can be many times the measured ones, above all on diamond, SiC and nitrides.", "warnings": ["Nothing tests how far the two crystals would react in time, or whether this interface could be grown. Other faces, endings or oxygen contents can give very different values."], "substrate": {"formula": "Ca3AsN", "space_group": "Pnma", "lattice_lengths_A": [6.69, 9.496, 6.699], "face": "(100)", "cells_in_the_ending": 1, "outer_planes_before_relaxing": "Ca₂, Ca₂As₂N₂ at 1.5 Å, Ca₂ at 2.9 Å", "on_the_relaxed_bare_face": "each element's outermost atom lies at a depth of 0.0 Å for Ca, 1.1 Å for N and 1.3 Å for As", "hse06_gap_eV": 1.63, "r2scan_rvv10_gap_without_spin_orbit_coupling_eV": 1.2, "spin_orbit_coupling_included": true, "bare_ionisation_energy_eV": 2.23, "bare_electron_affinity_eV": 0.6}, "film": {"formula": "Ni2B", "space_group": "I4/mcm", "lattice_lengths_A": [4.922, 4.922, 4.195], "face": "(101)", "cells_in_the_ending": 1, "outer_planes_before_relaxing": "NiB, Ni at 0.5 Å, NiB at 1.7 Å, Ni at 2.1 Å", "on_the_relaxed_bare_face": "each element's outermost atom lies at a depth of 0.0 Å for Ni and 0.3 Å for B", "note": "The lattice lengths are the unstrained crystal's, and the bare levels the strained film's.", "bare_work_function_eV": 4.97}, "fit": "4 cells of Ni₂B(101) on 1 of Ca₃AsN(100), with [10-1] along [001], in 63.6 Å² and 154 atoms; the film is strained by +3.6% and −3.5% in the plane and +0.2% along its normal", "values": {"electron_barrier_eV": 1.24, "hole_barrier_eV": 0.39, "work_of_separation_J_per_m2": 2.09, "shortest_distance_across_A": 2.01, "interface_dipole_eV": 3.13}, "standard_errors": {}, "definitions": {"electron_barrier_eV": "The substrate's conduction edge less the Fermi level.", "hole_barrier_eV": "The Fermi level less the substrate's valence edge.", "work_of_separation_J_per_m2": "The energy to part the interface into two relaxed slabs, with the film still strained.", "shortest_distance_across_A": "The shortest distance between an atom of the substrate and one of the film.", "interface_dipole_eV": "How far joining raises the film's levels against the substrate's, from where a common vacuum level puts them."}, "search": ["the learned potential PET-MAD, with D3's dispersion, relaxed 48 placings of 2 pairs of endings, and has a work of separation of 2.17 J/m² for this one", "Ca₃AsN ends, before relaxing and in one cell of its face, in Ca₂, Ca₂As₂N₂ at 1.5 Å, Ca₂ at 2.9 Å", "Ni₂B ends, before relaxing and in one cell of its face, in NiB, Ni at 0.5 Å, NiB at 1.7 Å, Ni at 2.1 Å"], "other_endings": ["in the same DFT with Ca₃AsN ending in Ca, Ca at 0.4 Å, Ca₂As₂N₂ at 1.9 Å (the cut goes through a plane of Ca₂, and leaves it partly filled, with Ca), which ranks 0.18 J/m² behind: electron barrier 1.19 eV, hole barrier 0.44 eV, dipole +3.16 eV and work of separation 1.98 J/m², with a bare ionisation energy of 2.24 eV for Ca₃AsN and Ni–N nearest across (its joined cell's furthest atom, of Ca, moved 1.42 Å; less sure, for a rearranged joined cell)"], "bonding": "shortest distance across 2.01 Å (Ni–N, the film's atom first); contacts within 1.17 times their covalent radii and 0.7 Å of both atoms' shortest: Ni–N 3.1 per nm² at 2.01–2.02 Å, B–Ca 6.3 per nm² at 2.46–2.90 Å, Ni–As 3.1 per nm² at 2.56–2.63 Å, Ni–Ca 12.6 per nm² at 2.74–3.15 Å", "structure": {"cell_A": [[6.699, 0.0, 0.0], [0.0, 9.496, 0.0], [0.0, 0.0, 48.0]], "symbols": "Ca Ca As Ca N N Ca As Ca Ca Ca Ca As Ca N N Ca As Ca Ca Ca Ca As Ca N N Ca As Ca Ca Ca Ca As Ca N N Ca As Ca Ca Ca Ca As Ca N N Ca As Ca Ca Ca Ca As Ca N N Ca As Ca Ca Ca Ca As Ca N N Ca As Ca Ca Ni B Ni Ni B Ni Ni B Ni Ni B Ni Ni B Ni Ni B Ni Ni B Ni Ni B Ni Ni B Ni Ni B Ni Ni B Ni Ni B Ni Ni B Ni Ni B Ni Ni B Ni Ni B Ni Ni B Ni Ni B Ni Ni B Ni Ni B Ni Ni B Ni Ni B Ni Ni B Ni Ni B Ni Ni B Ni Ni B Ni Ni B Ni Ni B Ni", "substrate_atoms": 70, "positions_from_the_learned_potential_A": [[1.33, 4.79, 7.24], [1.33, 9.46, 7.23], [0.2, 2.38, 8.53], [3.67, 7.12, 8.35], [3.22, 4.78, 8.39], [3.22, 9.46, 8.39], [3.41, 2.37, 8.43], [0.13, 7.13, 8.61], [5.29, 4.64, 9.74], [5.29, 0.1, 9.74], [1.94, 4.88, 10.35], [1.94, 9.36, 10.35], [3.4, 2.38, 11.65], [6.47, 7.12, 11.72], [6.69, 4.75, 11.73], [6.69, 9.49, 11.73], [0.19, 2.37, 11.72], [3.36, 7.12, 11.84], [4.82, 4.58, 13.18], [4.82, 0.17, 13.18], [1.48, 4.92, 13.58], [1.48, 9.33, 13.58], [6.69, 2.37, 14.96], [3.58, 7.12, 15.02], [3.35, 4.75, 15.05], [3.35, 0.0, 15.05], [3.12, 2.37, 15.08], [0.01, 7.12, 15.13], [5.22, 4.58, 16.52], [5.22, 0.17, 16.52], [1.87, 4.92, 16.92], [1.87, 9.33, 16.92], [3.36, 2.37, 18.31], [6.47, 7.12, 18.36], [0.0, 4.75, 18.39], [0.0, 0.0, 18.39], [0.23, 2.37, 18.42], [3.34, 7.12, 18.48], [4.82, 4.58, 19.87], [4.82, 0.17, 19.87], [1.48, 4.92, 20.27], [1.48, 9.33, 20.27], [6.69, 2.37, 21.65], [3.58, 7.12, 21.71], [3.35, 4.75, 21.74], [3.35, 0.0, 21.74], [3.12, 2.37, 21.77], [0.01, 7.12, 21.82], [5.22, 4.58, 23.21], [5.22, 0.17, 23.21], [1.87, 4.92, 23.61], [1.87, 9.33, 23.61], [3.36, 2.36, 24.94], [6.54, 7.12, 25.11], [0.0, 4.74, 25.07], [0.01, 0.01, 25.07], [0.22, 2.38, 25.09], [3.34, 7.11, 25.12], [4.75, 4.6, 26.47], [4.76, 0.08, 26.47], [1.54, 4.86, 26.99], [1.55, 9.47, 26.98], [0.07, 2.47, 28.09], [3.17, 7.14, 28.7], [3.47, 4.73, 28.54], [3.48, 0.01, 28.54], [3.03, 2.38, 28.76], [0.08, 7.22, 28.15], [5.68, 4.88, 29.27], [5.68, 0.17, 29.27], [2.24, 2.17, 40.77], [3.65, 3.7, 40.54], [1.66, 4.57, 40.38], [3.68, 5.31, 39.31], [5.05, 3.72, 39.03], [3.09, 2.93, 38.7], [1.75, 4.52, 37.66], [6.47, 3.7, 37.42], [4.5, 4.53, 37.16], [3.18, 2.91, 36.08], [1.2, 3.73, 35.82], [2.57, 5.29, 35.55], [4.58, 4.52, 34.48], [2.62, 3.71, 34.21], [0.67, 4.55, 33.97], [2.7, 5.3, 32.85], [3.98, 3.77, 32.54], [2.02, 2.96, 32.34], [0.69, 4.59, 31.35], [5.38, 3.6, 31.33], [3.19, 4.67, 30.52], [2.24, 6.92, 40.77], [3.65, 8.45, 40.54], [1.66, 9.32, 40.38], [3.68, 0.56, 39.31], [5.05, 8.47, 39.03], [3.09, 7.68, 38.7], [1.75, 9.27, 37.66], [6.47, 8.45, 37.42], [4.5, 9.27, 37.16], [3.18, 7.66, 36.08], [1.2, 8.48, 35.82], [2.57, 0.54, 35.55], [4.58, 9.27, 34.48], [2.62, 8.45, 34.21], [0.66, 9.29, 33.97], [2.7, 0.55, 32.86], [3.97, 8.52, 32.54], [2.02, 7.71, 32.34], [0.69, 9.34, 31.35], [5.35, 8.35, 31.32], [3.22, 9.4, 30.54], [5.59, 4.54, 40.77], [0.3, 6.07, 40.54], [5.01, 6.95, 40.38], [0.33, 7.68, 39.31], [1.7, 6.1, 39.03], [6.44, 5.31, 38.7], [5.1, 6.9, 37.66], [3.12, 6.07, 37.42], [1.15, 6.9, 37.16], [6.53, 5.29, 36.08], [4.55, 6.11, 35.82], [5.92, 7.66, 35.55], [1.25, 6.9, 34.48], [5.94, 6.05, 34.25], [3.98, 6.9, 33.97], [6.06, 7.63, 32.97], [0.67, 6.14, 32.56], [5.34, 5.3, 32.34], [4.01, 6.93, 31.33], [1.98, 6.12, 31.12], [0.08, 7.02, 30.71], [5.59, 9.29, 40.77], [0.3, 1.33, 40.54], [5.01, 2.2, 40.38], [0.33, 2.93, 39.31], [1.7, 1.35, 39.03], [6.44, 0.56, 38.7], [5.1, 2.15, 37.66], [3.12, 1.33, 37.42], [1.15, 2.15, 37.16], [6.53, 0.54, 36.08], [4.55, 1.36, 35.82], [5.92, 2.91, 35.55], [1.25, 2.16, 34.48], [5.94, 1.3, 34.25], [3.98, 2.16, 33.97], [6.07, 2.88, 32.97], [0.68, 1.39, 32.56], [5.34, 0.56, 32.34], [4.02, 2.19, 31.33], [1.99, 1.35, 31.13], [0.11, 2.27, 30.71]], "relaxed_positions_A": [[1.33, 4.79, 7.24], [1.33, 9.46, 7.23], [0.2, 2.38, 8.53], [3.67, 7.12, 8.35], [3.22, 4.78, 8.39], [3.22, 9.46, 8.39], [3.41, 2.37, 8.43], [0.13, 7.13, 8.61], [5.29, 4.64, 9.74], [5.29, 0.1, 9.74], [1.94, 4.88, 10.35], [1.94, 9.36, 10.35], [3.4, 2.38, 11.65], [6.47, 7.12, 11.72], [6.69, 4.75, 11.73], [6.69, 9.49, 11.73], [0.19, 2.37, 11.72], [3.36, 7.12, 11.84], [4.82, 4.58, 13.18], [4.82, 0.17, 13.18], [1.48, 4.92, 13.58], [1.48, 9.33, 13.58], [6.69, 2.37, 14.96], [3.58, 7.12, 15.02], [3.35, 4.75, 15.05], [3.35, 0.0, 15.05], [3.12, 2.37, 15.08], [0.01, 7.12, 15.13], [5.22, 4.58, 16.52], [5.22, 0.17, 16.52], [1.87, 4.92, 16.92], [1.87, 9.33, 16.92], [3.36, 2.37, 18.31], [6.47, 7.12, 18.36], [0.0, 4.75, 18.39], [0.0, 0.0, 18.39], [0.23, 2.37, 18.42], [3.34, 7.12, 18.48], [4.82, 4.58, 19.87], [4.82, 0.17, 19.87], [1.48, 4.92, 20.27], [1.48, 9.33, 20.27], [6.69, 2.37, 21.65], [3.58, 7.12, 21.71], [3.35, 4.75, 21.74], [3.35, 0.0, 21.74], [3.12, 2.37, 21.77], [0.01, 7.12, 21.82], [5.22, 4.58, 23.21], [5.22, 0.17, 23.21], [1.87, 4.92, 23.61], [1.87, 9.33, 23.61], [3.34, 2.36, 24.96], [6.53, 7.12, 25.1], [-0.01, 4.74, 25.09], [-0.01, 0.01, 25.09], [0.2, 2.38, 25.08], [3.32, 7.11, 25.15], [4.74, 4.59, 26.47], [4.75, 0.07, 26.47], [1.51, 4.85, 26.98], [1.52, 9.47, 26.97], [0.05, 2.47, 28.11], [3.14, 7.12, 28.69], [3.46, 4.72, 28.57], [3.46, 0.01, 28.57], [3.0, 2.37, 28.75], [0.05, 7.22, 28.18], [5.67, 4.88, 29.28], [5.67, 0.17, 29.28], [2.27, 2.19, 40.81], [3.68, 3.73, 40.58], [1.69, 4.6, 40.42], [3.71, 5.33, 39.35], [5.08, 3.75, 39.08], [3.12, 2.96, 38.74], [1.78, 4.55, 37.7], [6.5, 3.72, 37.46], [4.53, 4.55, 37.2], [3.2, 2.94, 36.12], [1.23, 3.76, 35.86], [2.6, 5.31, 35.59], [4.59, 4.53, 34.52], [2.63, 3.73, 34.26], [0.68, 4.55, 34.0], [2.71, 5.31, 32.89], [4.01, 3.76, 32.59], [2.06, 2.97, 32.38], [0.71, 4.59, 31.38], [5.39, 3.6, 31.36], [3.23, 4.66, 30.56], [2.27, 6.94, 40.81], [3.68, 8.47, 40.58], [1.69, 9.35, 40.42], [3.71, 0.59, 39.35], [5.08, 8.5, 39.08], [3.12, 7.71, 38.74], [1.78, 9.29, 37.7], [6.5, 8.47, 37.46], [4.53, 9.3, 37.2], [3.2, 7.69, 36.12], [1.23, 8.51, 35.86], [2.6, 0.57, 35.59], [4.59, 9.28, 34.52], [2.63, 8.47, 34.26], [0.67, 9.3, 34.0], [2.71, 0.56, 32.9], [4.0, 8.51, 32.6], [2.05, 7.71, 32.38], [0.71, 9.33, 31.38], [5.37, 8.35, 31.35], [3.24, 9.4, 30.58], [5.62, 4.57, 40.81], [0.33, 6.1, 40.58], [5.04, 6.97, 40.42], [0.36, 7.71, 39.35], [1.73, 6.12, 39.08], [6.47, 5.33, 38.74], [5.13, 6.92, 37.7], [3.15, 6.1, 37.46], [1.18, 6.93, 37.2], [6.55, 5.31, 36.12], [4.58, 6.13, 35.86], [5.95, 7.69, 35.59], [1.26, 6.91, 34.51], [5.96, 6.07, 34.3], [4.0, 6.91, 34.01], [6.07, 7.63, 32.99], [0.71, 6.14, 32.6], [5.37, 5.31, 32.38], [4.03, 6.93, 31.35], [2.0, 6.12, 31.15], [0.1, 7.01, 30.73], [5.62, 9.32, 40.81], [0.33, 1.35, 40.58], [5.04, 2.22, 40.42], [0.36, 2.96, 39.35], [1.73, 1.37, 39.08], [6.47, 0.58, 38.74], [5.13, 2.17, 37.7], [3.15, 1.35, 37.46], [1.18, 2.18, 37.2], [6.55, 0.57, 36.12], [4.58, 1.39, 35.86], [5.95, 2.94, 35.59], [1.27, 2.17, 34.51], [5.96, 1.32, 34.3], [4.0, 2.17, 34.01], [6.08, 2.88, 33.0], [0.71, 1.39, 32.6], [5.37, 0.56, 32.39], [4.04, 2.19, 31.35], [2.0, 1.36, 31.17], [0.11, 2.26, 30.73]], "largest_force_eV_per_A": 0.058}, "run_times": ["structure search with the learned potential PET-MAD and D3 (154 atoms): 271 s on 16 vCPUs (AMD EPYC).", "r²SCAN+rVV10 potentials and edges of a bulk crystal in our DFT code (20 atoms): 7 s on 16 vCPUs (AMD EPYC).", "HSE06 band edges of a bulk crystal in our DFT code (20 atoms): 8 s on 60 vCPUs (AMD EPYC).", "r²SCAN+rVV10 relaxation of a slab in our DFT code, 5 runs (70 to 154 atoms): 44 to 588 s each on 16 vCPUs (AMD EPYC).", "r²SCAN+rVV10 single point of a slab in our DFT code, 2 runs (154 atoms): 248 to 372 s each on 60 vCPUs (AMD EPYC, Intel Xeon).", "r²SCAN+rVV10 single point of a slab in our DFT code, 3 runs (70 to 84 atoms): 120 to 162 s each on 16 vCPUs (AMD EPYC)."]}